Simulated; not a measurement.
{"series": "Ag clusters on Al(111)", "what_changes": "the number of atoms", "about": "These values are gathered from the members' own records, and the series may have further members that aren't given here. A pair of members is compared in the methods that have both. The methods disagree on it if two put it in opposite orders, each by more than any stated margin, and it's otherwise too close to tell if one is within that margin. Signs are counted likewise. A percentage is null where the mean size is within the margin. Agreement between methods doesn't show that they're right.", "quantities": [{"quantity": "heaped less flat, for the whole cluster (positive if flat is lower), in eV", "methods_and_checks": ["Slab DFT in our DFT code, on the lowest flat and heaped clusters that a search with learned potentials and DFT found. Each semilocal method relaxed those, and any hybrid's or VASP's values are single points. A positive binding is a gain. One that breaks or much stretches a bond of the slab counts as reacted, and is used only where no other was found, or where most clusters react. A cluster is heaped if an atom sits on top of others, or stands over 1.2 Å above one and clearly further from the slab, so an upright one counts. Any other is called flat, and can be tilted, puckered or even three-dimensional. Either may be a saddle. This method missed our own marks against measurements. In r²SCAN+rVV10, dimers' binding on metals had a median error of 47% (0.09 eV; always guessing the measured median gives 34%), too strong in 6 of 14, with the right sign in 10 of 11 changes over 0.1 eV. Lone atoms' binding, nearly all on metals, had a median error of 26% (0.53 eV; always guessing the measured median gives 15%), too strong in 21 of 26, with the right sign in 48 of 62 changes over 0.1 eV. Whether the flat cluster of six is the lower gave the observed wetting in 50 of 59 pairs, and wrongly said 'wets' in 9 and 'does not wet' in 0, while guessing that metals alone are wetted gets 50. No nitride, silica or passivated face was among these. The search can miss a form's lowest cluster, and the slab, its mesh or a sheet's cell can be too small. A search of twice the effort from another seed, on 25 random pairs whose surface mostly stays intact, ended over 0.1 eV lower for 8 of 129 structures and as much higher for 1 (by at most 1.2 eV, or 11% of that one's binding against free atoms). It found 6 forms that the first hadn't, and missed 3. With a denser mesh (and a metal one layer thicker) or a wider sheet, the binding per atom of 12 clusters of four against free atoms moved by at most 0.09 eV (2%). Heaped less flat moved by at most 0.11 eV (10% of its mean size), but for one case whose new search missed the lowest heap, by 2.0 eV."], "members": [{"member": "2 atoms", "r²SCAN+rVV10": 1.32, "RPBE": 0.91, "PBEsol": 1.38}, {"member": "3 atoms", "r²SCAN+rVV10": 0.89, "RPBE": 0.58, "PBEsol": 0.95}, {"member": "4 atoms", "r²SCAN+rVV10": 0.56, "RPBE": 0.38, "PBEsol": 0.65}, {"member": "5 atoms", "r²SCAN+rVV10": 0.46, "RPBE": 0.39, "PBEsol": 0.58}, {"member": "6 atoms", "note": "Its own record lists doubts.", "r²SCAN+rVV10": 0.34, "RPBE": 0.31, "PBEsol": 0.42}], "agreement": {"margin": 0.05, "all methods": {"on_each_member's_sign": {"agree": 5, "disagree": 0}, "on_each_pair's_order": {"agree": 9, "disagree": 0, "too_close_to_tell": 1}}, "RPBE against r²SCAN+rVV10": {"on_each_member's_sign": {"agree": 5, "disagree": 0}, "on_each_pair's_order": {"agree": 9, "disagree": 0, "too_close_to_tell": 1}, "mean_difference": -0.2, "mean_absolute_difference_as_percent_of_the_mean_size": 28.0, "mean_absolute_difference_in_changes_between_members_as_percent_of_their_mean_size": 41.8}, "PBEsol against r²SCAN+rVV10": {"on_each_member's_sign": {"agree": 5, "disagree": 0}, "on_each_pair's_order": {"agree": 10, "disagree": 0}, "mean_difference": 0.082, "mean_absolute_difference_as_percent_of_the_mean_size": 11.5, "mean_absolute_difference_in_changes_between_members_as_percent_of_their_mean_size": 6.3}}}, {"quantity": "binding of the last atom, against a lone adatom, in eV", "methods_and_checks": ["Slab DFT in our DFT code, on the lowest flat and heaped clusters that a search with learned potentials and DFT found. Each semilocal method relaxed those, and any hybrid's or VASP's values are single points. A positive binding is a gain. One that breaks or much stretches a bond of the slab counts as reacted, and is used only where no other was found, or where most clusters react. A cluster is heaped if an atom sits on top of others, or stands over 1.2 Å above one and clearly further from the slab, so an upright one counts. Any other is called flat, and can be tilted, puckered or even three-dimensional. Either may be a saddle. This method missed our own marks against measurements. In r²SCAN+rVV10, dimers' binding on metals had a median error of 47% (0.09 eV; always guessing the measured median gives 34%), too strong in 6 of 14, with the right sign in 10 of 11 changes over 0.1 eV. Lone atoms' binding, nearly all on metals, had a median error of 26% (0.53 eV; always guessing the measured median gives 15%), too strong in 21 of 26, with the right sign in 48 of 62 changes over 0.1 eV. Whether the flat cluster of six is the lower gave the observed wetting in 50 of 59 pairs, and wrongly said 'wets' in 9 and 'does not wet' in 0, while guessing that metals alone are wetted gets 50. No nitride, silica or passivated face was among these. The search can miss a form's lowest cluster, and the slab, its mesh or a sheet's cell can be too small. A search of twice the effort from another seed, on 25 random pairs whose surface mostly stays intact, ended over 0.1 eV lower for 8 of 129 structures and as much higher for 1 (by at most 1.2 eV, or 11% of that one's binding against free atoms). It found 6 forms that the first hadn't, and missed 3. With a denser mesh (and a metal one layer thicker) or a wider sheet, the binding per atom of 12 clusters of four against free atoms moved by at most 0.09 eV (2%). Heaped less flat moved by at most 0.11 eV (10% of its mean size), but for one case whose new search missed the lowest heap, by 2.0 eV."], "members": [{"member": "2 atoms", "r²SCAN+rVV10": 0.32, "RPBE": 0.18, "PBEsol": 0.3}, {"member": "3 atoms", "r²SCAN+rVV10": 0.5, "RPBE": 0.26, "PBEsol": 0.46}, {"member": "4 atoms", "r²SCAN+rVV10": 0.43, "RPBE": 0.2, "PBEsol": 0.39}, {"member": "5 atoms", "r²SCAN+rVV10": 0.57, "RPBE": 0.3, "PBEsol": 0.51}, {"member": "6 atoms", "note": "Its own record lists doubts.", "r²SCAN+rVV10": 0.62, "RPBE": 0.35, "PBEsol": 0.55}], "agreement": {"margin": 0.05, "all methods": {"on_each_member's_sign": {"agree": 5, "disagree": 0}, "on_each_pair's_order": {"agree": 7, "disagree": 0, "too_close_to_tell": 3}}, "RPBE against r²SCAN+rVV10": {"on_each_member's_sign": {"agree": 5, "disagree": 0}, "on_each_pair's_order": {"agree": 7, "disagree": 0, "too_close_to_tell": 3}, "mean_difference": -0.23, "mean_absolute_difference_as_percent_of_the_mean_size": 47.1, "mean_absolute_difference_in_changes_between_members_as_percent_of_their_mean_size": 40.5}, "PBEsol against r²SCAN+rVV10": {"on_each_member's_sign": {"agree": 5, "disagree": 0}, "on_each_pair's_order": {"agree": 8, "disagree": 0, "too_close_to_tell": 2}, "mean_difference": -0.046, "mean_absolute_difference_as_percent_of_the_mean_size": 9.4, "mean_absolute_difference_in_changes_between_members_as_percent_of_their_mean_size": 16.2}}}, {"quantity": "energy per atom over the bulk metal, in eV", "methods_and_checks": ["Slab DFT in our DFT code, on the lowest flat and heaped clusters that a search with learned potentials and DFT found. Each semilocal method relaxed those, and any hybrid's or VASP's values are single points. A positive binding is a gain. One that breaks or much stretches a bond of the slab counts as reacted, and is used only where no other was found, or where most clusters react. A cluster is heaped if an atom sits on top of others, or stands over 1.2 Å above one and clearly further from the slab, so an upright one counts. Any other is called flat, and can be tilted, puckered or even three-dimensional. Either may be a saddle. This method missed our own marks against measurements. In r²SCAN+rVV10, dimers' binding on metals had a median error of 47% (0.09 eV; always guessing the measured median gives 34%), too strong in 6 of 14, with the right sign in 10 of 11 changes over 0.1 eV. Lone atoms' binding, nearly all on metals, had a median error of 26% (0.53 eV; always guessing the measured median gives 15%), too strong in 21 of 26, with the right sign in 48 of 62 changes over 0.1 eV. Whether the flat cluster of six is the lower gave the observed wetting in 50 of 59 pairs, and wrongly said 'wets' in 9 and 'does not wet' in 0, while guessing that metals alone are wetted gets 50. No nitride, silica or passivated face was among these. The search can miss a form's lowest cluster, and the slab, its mesh or a sheet's cell can be too small. A search of twice the effort from another seed, on 25 random pairs whose surface mostly stays intact, ended over 0.1 eV lower for 8 of 129 structures and as much higher for 1 (by at most 1.2 eV, or 11% of that one's binding against free atoms). It found 6 forms that the first hadn't, and missed 3. With a denser mesh (and a metal one layer thicker) or a wider sheet, the binding per atom of 12 clusters of four against free atoms moved by at most 0.09 eV (2%). Heaped less flat moved by at most 0.11 eV (10% of its mean size), but for one case whose new search missed the lowest heap, by 2.0 eV."], "members": [{"member": "2 atoms", "r²SCAN+rVV10": 0.62, "RPBE": 0.17, "PBEsol": 0.43}, {"member": "3 atoms", "r²SCAN+rVV10": 0.51, "RPBE": 0.11, "PBEsol": 0.33}, {"member": "4 atoms", "r²SCAN+rVV10": 0.47, "RPBE": 0.1, "PBEsol": 0.29}, {"member": "5 atoms", "r²SCAN+rVV10": 0.42, "RPBE": 0.07, "PBEsol": 0.25}, {"member": "6 atoms", "note": "Its own record lists doubts.", "r²SCAN+rVV10": 0.37, "RPBE": 0.04, "PBEsol": 0.21}], "agreement": {"margin": 0.04, "all methods": {"on_each_member's_sign": {"agree": 4, "disagree": 0, "too_close_to_tell": 1}, "on_each_pair's_order": {"agree": 6, "disagree": 0, "too_close_to_tell": 4}}, "RPBE against r²SCAN+rVV10": {"on_each_member's_sign": {"agree": 4, "disagree": 0, "too_close_to_tell": 1}, "on_each_pair's_order": {"agree": 6, "disagree": 0, "too_close_to_tell": 4}, "mean_difference": -0.38, "mean_absolute_difference_as_percent_of_the_mean_size": 79.5, "mean_absolute_difference_in_changes_between_members_as_percent_of_their_mean_size": 49.2}, "PBEsol against r²SCAN+rVV10": {"on_each_member's_sign": {"agree": 5, "disagree": 0}, "on_each_pair's_order": {"agree": 7, "disagree": 0, "too_close_to_tell": 3}, "mean_difference": -0.176, "mean_absolute_difference_as_percent_of_the_mean_size": 36.8, "mean_absolute_difference_in_changes_between_members_as_percent_of_their_mean_size": 11.9}}}]}